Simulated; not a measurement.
{"subject": "a clean grain boundary", "material": "Si (diamond)", "boundary": "Σ21 (541)[-111] symmetric tilt boundary", "method": "Plane-wave PAW DFT in our DFT code, at 0 K, without vibrations or spin–orbit coupling. The cell is a periodic bicrystal of 144 atoms, with two equivalent boundaries about 15 Å apart. r²SCAN relaxed its atoms (to 0.01 eV/Å, from a shaken start in place of the program's test for saddles) and its third vector, with the other two held at r²SCAN's bulk lattice. The boundary's energy is the bicrystal's excess over the perfect crystal, on the same k-points in the plane. The work of separation is the energy to part one boundary into two faces in the same repeat, so it has no plastic work and no larger reconstruction. The faces are as the cut leaves them, and may keep part of the boundary. r²SCAN relaxed the faces on a coarser mesh, and their energy is on the bicrystal's. The values in HSE06 and PBEsol are single points on r²SCAN's structures, scaled evenly to each method's own bulk volume. The bicrystal's mesh has 4 k-points, a Gaussian smearing of 0.01 eV is extrapolated to none, and the smooth cutoff's middle is 450 eV in r²SCAN, 300 eV in HSE06 and 450 eV in PBEsol. The search for lower electronic states was on for these energies.", "search": "Potentials only proposed the structures. 618 trials, many with annealing, varied the grains' slide and the boundary's number of atoms, in one coincidence cell alone. Most ran on Tersoff's and Kumagai's potentials for silicon, scaled to this lattice, and the learned potential PET-MAD ranked the best. The first two searches, which were independent, ended on the same energy. No other form came close on the potential, and r²SCAN relaxed this one. The cut is the weakest that the potential found among 111 flat and wavy ones, with the two weakest compared in r²SCAN.", "lab_check": "Our energies of semiconductors' boundaries have no lab check, as we found no usable measurement in Si or Ge.", "our_tests": "These are of samples from all our crystals. Of 62 boundaries searched again, about three times as long and from other seeds, 4 fell by 3 to 5% in energy and no other by over 1%. In 30, grains 1.7 times as thick changed the energy by 1.3% on average (at most 6.5%), and the excess volume by 0.03 Å (10% of its mean). Relaxing 13 again, with no symmetry and the program's own tolerances and test for saddles, left 12 within 0.5%, while one grain of the other transformed. On six, VASP's r²SCAN was within 3% of our DFT code's in the work of separation, and in the energy within 4%, or 0.003 J/m² for a twin of 0.02.", "doubts": ["Its work of separation is an upper bound, as a larger repeat or a further search may find a weaker cut.", "Some of these results are doubtful; see the notes after them."], "geometry": {"relation": "The upper grain is the lower one turned by 180° about the boundary's normal.", "disorientation_deg": 21.8, "lower_grain's_directions": {"x": "[-111]", "y": "[1-23]"}, "r²SCAN_lattice_constants_A": [5.444, 5.444, 5.444], "in_series": ["symmetric tilt about [-111], at 21.8° (the tilt angle, which is 0° on (110))"]}, "boundary_energy_J_m2": {"r²SCAN": 0.58, "HSE06": 0.575, "PBEsol": 0.494}, "work_of_separation_J_m2": {"r²SCAN": 2.84, "HSE06": 2.86, "PBEsol": 2.64}, "agreement": "The methods agree on the sign of the boundary's energy, and span 15% of r²SCAN's value. The methods agree on the sign of the work of separation, and span 8% of r²SCAN's value.", "r²SCAN_plain_faces": {"about": "r²SCAN relaxed the perfect crystal's slab, 14 Å thick or more and in its smallest repeat, at the flat cut on this plane that the potential found weakest. Where the grains' planes differ, it's the mean of their two slabs. The work to those faces is the work of that cleaving less the boundary's energy.", "work_of_cleaving_the_perfect_crystal_J_m2": 3.44, "work_of_separation_to_those_faces_J_m2": 2.86}, "r²SCAN_form": {"about": "A bond joins atoms within 2.95 Å. An atom is disturbed if its nearest shells, of twelve or more atoms, lie, as a root mean square, over a tenth of the shortest bond from their places in either grain. A hole's radius is the distance from its middle to the nearest nucleus. Counts are for one boundary.", "excess_volume_A3_per_A2": 0.02, "repeat_in_coincidence_cells": 1, "repeat's_area_A2": 96.0, "the_boundary's_plane_is": "no mirror or glide plane", "disturbed_atoms_per_nm2": 33.3, "net_bonds_missing_per_nm2": 0.0, "bonds_cut_in_separation_per_nm2": 10.4, "shortest_distances_A": {"bicrystal": {"Si–Si": 2.29}, "bulk": {"Si–Si": 2.36}}, "roomiest_hole's_radius_A": {"bicrystal": 2.69, "bulk": 2.36}}, "r²SCAN_sites": {"about": "The 12 most disturbed of the boundary's unlike sites, and then the bulk's.", "columns": ["element", "height_over_the_boundary_A", "in_each_repeat", "bonds", "shortest_bond_A", "mean_bond_A", "voronoi_volume_A3"], "rows": [["Si", -0.7, 1, 4, 2.31, 2.35, 20.5], ["Si", -0.96, 1, 4, 2.31, 2.33, 20.2], ["Si", 1.33, 1, 4, 2.31, 2.33, 20.7], ["Si", -1.01, 1, 4, 2.32, 2.36, 20.8], ["Si", 0.21, 1, 4, 2.29, 2.31, 18.7], ["Si", -1.46, 1, 4, 2.29, 2.31, 18.3], ["Si", 1.17, 1, 4, 2.31, 2.34, 20.6], ["Si", 0.26, 1, 4, 2.35, 2.43, 23.1], ["Si", 0.04, 1, 4, 2.31, 2.33, 19.6], ["Si", 1.42, 1, 4, 2.36, 2.38, 21.8], ["Si", 0.24, 1, 4, 2.33, 2.35, 19.8], ["Si", 0.23, 1, 4, 2.32, 2.35, 20.5], ["Si", "bulk", null, 4, 2.36, 2.36, 20.2]]}, "band_edges_eV": {"about": "The bicrystal's levels are of its sampled k-points alone, which can miss their extremes by tenths of an eV, and a level within about 0.05 eV of an edge can't be told from it. The grains' edges are the perfect crystal's, aligned by the potentials at the atoms in their middles, and where the grains differ, the edge nearer to midgap is taken, and their offset alone narrows the cell's gap. A level beyond its edge, or a gap wider than the crystal's, comes from that sampling or the thin grains, and means only that no level was found in the gap there.", "r²SCAN": {"gap": 1.05, "the_perfect_crystal's_gap": 0.8, "highest_filled_level_over_the_valence_edge": -0.06, "lowest_empty_level_over_the_conduction_edge": 0.2}, "HSE06": {"gap": 1.41, "the_perfect_crystal's_gap": 1.14, "highest_filled_level_over_the_valence_edge": -0.05, "lowest_empty_level_over_the_conduction_edge": 0.22}, "PBEsol": {"gap": 0.75, "the_perfect_crystal's_gap": 0.5, "highest_filled_level_over_the_valence_edge": -0.05, "lowest_empty_level_over_the_conduction_edge": 0.2}}, "r²SCAN_structure": {"about": "The relaxed bicrystal, in Cartesian Å. One boundary lies at z = 15.15, and the other at about 0.", "cell": [[9.43, 0.0, 0.0], [0.0, 10.185, 0.0], [0.0, 0.0, 30.291]], "atoms": ["Si 8.95 3.99 0.04", "Si 6.67 4.28 0.21", "Si 5.84 6.45 0.23", "Si 3.49 6.40 0.24", "Si 2.75 8.63 0.26", "Si 0.38 8.44 0.41", "Si 9.07 0.38 1.17", "Si 6.75 0.66 1.33", "Si 3.61 2.83 1.42", "Si 5.94 2.81 1.83", "Si 2.78 4.97 1.98", "Si 0.43 4.83 2.02", "Si 9.08 7.05 2.21", "Si 6.71 7.17 2.30", "Si 3.50 9.32 2.50", "Si 5.83 9.30 2.78", "Si 2.80 1.32 3.06", "Si 0.47 1.26 3.19", "Si 9.07 3.42 3.70", "Si 6.72 3.55 3.85", "Si 5.93 5.75 4.04", "Si 3.57 5.71 4.04", "Si 2.75 7.90 4.27", "Si 0.40 7.83 4.33", "Si 9.05 9.99 4.83", "Si 6.68 10.06 4.87", "Si 3.57 2.05 5.21", "Si 5.91 2.03 5.42", "Si 2.78 4.22 5.70", "Si 0.43 4.19 5.77", "Si 9.06 6.40 6.04", "Si 6.70 6.45 6.13", "Si 3.56 8.62 6.39", "Si 5.92 8.62 6.57", "Si 2.77 0.59 6.88", "Si 0.41 0.55 6.94", "Si 9.06 2.72 7.43", "Si 6.70 2.77 7.51", "Si 3.55 4.95 7.79", "Si 5.91 4.98 7.80", "Si 2.77 7.17 8.07", "Si 0.42 7.14 8.12", "Si 9.07 9.31 8.65", "Si 6.71 9.35 8.69", "Si 3.57 1.32 8.99", "Si 5.92 1.32 9.20", "Si 2.76 3.47 9.46", "Si 0.41 3.43 9.54", "Si 9.04 5.63 9.74", "Si 6.69 5.72 9.89", "Si 3.56 7.91 10.15", "Si 5.91 7.91 10.37", "Si 2.81 10.09 10.70", "Si 0.45 10.04 10.76", "Si 9.06 2.00 11.30", "Si 6.70 2.05 11.34", "Si 3.53 4.20 11.55", "Si 5.89 4.25 11.56", "Si 2.75 6.40 11.73", "Si 0.39 6.36 11.78", "Si 9.00 8.51 12.32", "Si 6.69 8.70 12.50", "Si 3.59 0.67 12.81", "Si 5.95 0.68 13.15", "Si 2.77 2.82 13.34", "Si 0.42 2.70 13.45", "Si 9.06 4.92 13.46", "Si 6.73 5.03 13.59", "Si 3.71 7.15 13.68", "Si 5.98 7.19 14.14", "Si 2.75 9.20 14.19", "Si 0.50 8.46 14.45", "Si 0.48 6.20 15.19", "Si 2.76 5.90 15.35", "Si 3.59 3.73 15.38", "Si 5.94 3.78 15.39", "Si 6.68 1.55 15.41", "Si 9.05 1.74 15.55", "Si 0.36 9.81 16.32", "Si 2.68 9.53 16.48", "Si 5.82 7.35 16.56", "Si 3.49 7.38 16.97", "Si 6.64 5.22 17.12", "Si 9.00 5.36 17.16", "Si 0.35 3.13 17.35", "Si 2.72 3.01 17.44", "Si 5.93 0.86 17.64", "Si 3.60 0.89 17.93", "Si 6.63 8.86 18.20", "Si 8.96 8.93 18.33", "Si 0.36 6.76 18.85", "Si 2.71 6.64 18.99", "Si 3.50 4.44 19.18", "Si 5.86 4.48 19.18", "Si 6.68 2.28 19.42", "Si 9.03 2.36 19.47", "Si 0.38 0.19 19.98", "Si 2.75 0.13 20.02", "Si 5.86 8.14 20.35", "Si 3.52 8.15 20.57", "Si 6.65 5.96 20.84", "Si 9.00 6.00 20.91", "Si 0.37 3.79 21.19", "Si 2.73 3.73 21.28", "Si 5.87 1.56 21.54", "Si 3.51 1.56 21.72", "Si 6.66 9.59 22.03", "Si 9.02 9.64 22.08", "Si 0.37 7.47 22.58", "Si 2.73 7.42 22.66", "Si 5.88 5.23 22.94", "Si 3.52 5.21 22.95", "Si 6.66 3.02 23.22", "Si 9.01 3.05 23.27", "Si 0.36 0.88 23.80", "Si 2.72 0.84 23.83", "Si 5.86 8.87 24.14", "Si 3.51 8.87 24.34", "Si 6.67 6.71 24.60", "Si 9.02 6.76 24.68", "Si 0.39 4.55 24.88", "Si 2.74 4.47 25.03", "Si 5.87 2.27 25.30", "Si 3.52 2.27 25.52", "Si 6.62 0.10 25.84", "Si 8.98 0.15 25.91", "Si 0.37 8.18 26.44", "Si 2.73 8.14 26.48", "Si 5.90 5.99 26.69", "Si 3.54 5.93 26.70", "Si 6.68 3.79 26.87", "Si 9.04 3.82 26.92", "Si 0.43 1.67 27.47", "Si 2.74 1.49 27.65", "Si 5.84 9.51 27.96", "Si 3.48 9.50 28.30", "Si 6.66 7.37 28.49", "Si 9.01 7.48 28.59", "Si 0.37 5.26 28.61", "Si 2.70 5.16 28.73", "Si 5.72 3.03 28.83", "Si 3.45 3.00 29.28", "Si 6.68 0.99 29.33", "Si 8.93 1.72 29.59"]}, "notes_on_the_results": {"doubts": ["The boundaries' dipoles leave a field in the grains, of about 0.1 V across one, which shifts this cell's levels.", "The grains are distorted even in their middles (an atom's neighbours lie up to 0.13 Å from their places), so the two boundaries interact. "]}, "run_times": ["search for the boundary's low forms, on Tersoff's potential for silicon (in LAMMPS) and the learned potential PET-MAD: 603 s on 16 vCPUs (AMD EPYC).", "search for the boundary's low forms, on Kumagai's potential for silicon (in LAMMPS) and the learned potential PET-MAD: 550 s on 16 vCPUs (AMD EPYC).", "r²SCAN relaxation of the bulk, in our DFT code (2 atoms): 4 s on 16 vCPUs (AMD EPYC).", "r²SCAN relaxation of one form of the boundary, with single points of it and of the perfect crystal, in our DFT code (144 atoms): 190 s on 16 vCPUs (Intel Xeon).", "r²SCAN single points of the bicrystal and the perfect crystal, in our DFT code (144 atoms): 289 s on 16 vCPUs (Intel Xeon).", "search for the weakest cut, on the learned potential PET-MAD (144 atoms): 120 s on 16 vCPUs (Intel Xeon).", "r²SCAN relaxation and single point of the cleaved cell, in our DFT code, 3 runs (68 to 144 atoms): 191 to 4,020 s each on 16 vCPUs (AMD EPYC 9755, Intel Xeon).", "HSE06 relaxation of the bulk, in our DFT code (2 atoms): 17 s on 16 vCPUs (AMD EPYC).", "HSE06 single points of the bicrystal and the perfect crystal, in our DFT code (144 atoms): 30 s on one H100.", "HSE06 single point of the cleaved cell, in our DFT code (144 atoms): 29 s on one H100.", "PBEsol relaxation of the bulk, in our DFT code (2 atoms): 4 s on 16 vCPUs (AMD EPYC).", "PBEsol single points of the bicrystal and the perfect crystal, in our DFT code (144 atoms): 281 s on 16 vCPUs (Intel Xeon).", "PBEsol single point of the cleaved cell, in our DFT code (144 atoms): 150 s on 16 vCPUs (Intel Xeon 6975P-C).", "search for the perfect crystal's weakest flat cut, on the learned potential PET-MAD (68 atoms): 49 s on 8 vCPUs (AMD EPYC)."]}